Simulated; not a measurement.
{"title": "Diffusion of Be through CoSi₂, as an interstitial", "series": ["Be in silicides, between the sites", "Guests in CoSi₂, between the sites"], "method": "Plane-wave PAW DFT in our DFT code, in a neutral periodic cell of the ideal crystal, of fixed size, at 0 K, with no zero-point energy or spin–orbit coupling. The learned potential PET-OMat-S 1.0 proposed starting structures, and gives none of the values. r²SCAN relaxed them with quicker settings: a 2×2×2 k-mesh, a smearing of 0.2 eV, coarser grids, larger cores for a host's late metals, and plane waves that fade out around 390 eV. r²SCAN's energies are single points at those structures, on a 5×5×5 mesh (interpolated from a coarser one) with that cutoff at 510 eV and a search for lower electronic and magnetic states, and are extrapolated from a smearing of 0.1 eV to none. PBEsol, RPBE and optB86b-vdW gave single points on the coarse mesh, with spin only where r²SCAN has moments and with those structures stretched to each one's own lattice, and take r²SCAN's correction for the mesh.", "search": "The potential found 31 forms and tried 101 paths between them. r²SCAN then made 22 relaxations, screened the saddles that could matter by single points, and made 4 climbing-image elastic bands, from bent starts. No saddle's vibrations were calculated. The search lets the guest push out a host atom that stays near, but adds no other defect to the ideal crystal. This is diffusion through the perfect lattice, while in a real film grain boundaries are often much faster.", "definitions": "The migration barrier is the highest saddle of the lowest path found on which the guest can travel without end, over the defect's lowest form. The highest saddle over the guest's own element is the solution energy plus the barrier. The guest comes from hexagonal close-packed Be. A relaxation volume is by how much the defect would swell a free crystal, and directions are on the conventional cell's three axes.", "known_errors": "Interstitials' barriers in compounds haven't been checked against measurements. In tests, a final mesh 1.6 times as dense moved 9 barriers by 0.01 eV on average (0.4% of their size, and 0.03 eV at most), and 21 vacancies' formation energies by 0.03 eV on average (1.4% of their size, and 0.13 eV at most). Cells of twice the size moved 14 barriers by 0.09 eV on average (3.0% of their size, and 0.39 eV at most), and 12 vacancies' formation energies by 0.07 eV on average (2.3% of their size, and 0.29 eV at most). VASP in our DFT code's place moved 7 barriers by 0.01 eV on average (0.3% of their size, and 0.02 eV at most), and 4 vacancies' formation energies by 0.01 eV on average (0.3% of their size, and 0.02 eV at most). The search can miss a lower path or form. Of 53 routes that a test searched again, twice as hard and with other potentials, 4 ended with a saddle or a resting form over 0.1 eV lower, and 2 with one that much higher, by up to 23% of the barrier. ", "host": {"name": "CoSi₂", "structure": "fluorite", "space_group": "Fm-3m (225)", "r²SCAN lattice constants, Å": [5.316, 5.316, 5.316], "r²SCAN bulk modulus, GPa": 197, "supercell": "192 sites, at least 15.04 Å from their images", "formation energy, eV per atom": {"r²SCAN": -0.41, "PBEsol": -0.58, "RPBE": -0.41, "optB86b-vdW": -0.45}, "r²SCAN mean Bader charges, e": {"Co": -1.16, "Si": 0.58}, "r²SCAN chemical potentials, in eV from the pure elements'": {"Co-rich": {"Co": 0.0, "Si": -0.62}, "Si-rich": {"Co": -1.23, "Si": 0.0}}}, "values": {"migration barrier, eV": {"r²SCAN": 2.45, "PBEsol": 2.35, "RPBE": 2.11, "optB86b-vdW": 2.16}, "solution energy, eV": {"r²SCAN": 0.66, "PBEsol": 0.54, "RPBE": 0.65, "optB86b-vdW": 0.72}, "highest saddle over the guest's own element, eV": {"r²SCAN": 3.11, "PBEsol": 2.89, "RPBE": 2.76, "optB86b-vdW": 2.87}, "directions": "That barrier is for travel in all three dimensions.", "agreement": "r²SCAN, PBEsol, RPBE and optB86b-vdW put the migration barrier from 2.11 to 2.45 eV, a spread of 14% of r²SCAN's value."}, "rates": {"about": "Each is log₁₀ of a rate in s⁻¹, as ν exp(−E/kT) with that functional's energy. ν is 8.7 THz, the frequency in a sine-shaped well of the limiting hop's r²SCAN height, length and mass. That leaves out the entropy and the number of equivalent hops, which can add two or more decades, and an error of 0.1 eV is 0.75 decades at 400 °C.", "one interstitial's passages over the highest saddle": {"100 °C": {"r²SCAN": -20.1, "PBEsol": -18.8, "RPBE": -15.6, "optB86b-vdW": -16.2}, "400 °C": {"r²SCAN": -5.4, "PBEsol": -4.6, "RPBE": -2.9, "optB86b-vdW": -3.2}, "800 °C": {"r²SCAN": 1.5, "PBEsol": 1.9, "RPBE": 3.0, "optB86b-vdW": 2.8}}}, "the lowest form, in r²SCAN": {"form": "The guest lies off the sites, 2.3 Å from the nearest.", "guest's nearest atoms' distances, Å": {"Si": [2.4, 2.4, 2.4, 2.4, 2.4, 2.41, 2.41, 2.41], "Co": [2.59, 2.59, 2.59, 2.59, 2.6, 2.6]}, "guest's Bader charge, e": 1.66, "guest's Bader volume, Å³": 1.8, "guest's moment, μB": 0.0, "relaxation volume, Å³": 2.7, "atoms around the guest (x y z from it, Å)": "Si -1.38 -1.39 -1.38; Si -1.39 1.38 -1.39; Si 1.39 1.38 1.39; Si 1.39 1.39 -1.38; Si -1.38 1.39 1.39; Si 1.39 -1.39 -1.39; Si -1.39 -1.39 1.39; Si 1.39 -1.39 1.39; Co 0.00 0.00 -2.59; Co -2.59 0.00 0.00; Co 0.00 2.59 0.00; Co 0.00 -2.59 0.00; Co 2.60 0.00 0.00; Co 0.00 0.00 2.60"}, "the highest saddle, in r²SCAN": {"on a hop in which": "the guest moves 2.19 Å and an atom of Si moves 1.99 Å", "guest's nearest atoms' distances, Å": {"Co": [2.02, 2.27, 2.28], "Si": [2.07, 2.21, 2.22]}, "guest's Bader charge, e": 1.59, "guest's Bader volume, Å³": 2.0, "guest's moment, μB": 0.0, "relaxation volume, Å³": 9.8, "atoms around the guest (x y z from it, Å)": "Co -0.86 -1.62 -0.85; Si 1.42 0.50 1.42; Si 0.59 -0.25 -2.12; Si -2.12 -0.25 0.59; Co 1.89 1.09 -0.64; Co -0.65 1.09 1.89; Si 0.55 2.60 0.55; Si 0.57 -2.80 0.58; Si -2.11 -0.20 -2.11; Co 1.99 -1.51 2.00; Si 0.59 2.43 -2.06; Si -2.07 2.43 0.59; Si 3.43 -0.29 0.55; Si 0.54 -0.29 3.43"}, "path": {"about": "Energies here are r²SCAN's with the quicker settings, over form A, which is the lowest with the final ones. These hops can be repeated without end, and each round advances the guest by 1.88 Å along [0 1 -1] on average.", "forms": {"A": {"energy, eV": 0.0, "form": "The guest lies off the sites, 2.3 Å from the nearest."}, "B": {"energy, eV": 1.93, "form": "The guest is on a site of Si, 0.28 Å from its centre. An atom of Si lies off the sites, 2.27 Å from the guest."}}, "hops": [{"from": "A", "to": "B", "in which": "the guest moves 2.19 Å and an atom of Si moves 1.99 Å", "top, eV": 2.43}, {"from": "B", "to": "A", "in which": "the guest moves 2.19 Å and an atom of Si moves 1.99 Å", "top, eV": 2.43}]}, "run_times": ["r²SCAN relaxation of the perfect supercell, in our DFT code (192 atoms): 121 s on 16 vCPUs (AMD EPYC).", "r²SCAN single points at the full cutoff, on the fine mesh with a search for lower electronic states, and on the coarse mesh, in our DFT code (192 atoms): 898 s on 32 vCPUs (AMD EPYC).", "single points in PBEsol, RPBE, optB86b-vdW, in our DFT code (192 atoms): 211 s on 8 vCPUs (AMD EPYC).", "relaxations of a reference crystal or molecule in each functional, in our DFT code, 8 runs (2 to 8 atoms): 6 to 29 s each on 8 vCPUs (AMD EPYC).", "a search for forms and paths with the learned potential PET-OMat-S 1.0, which only proposes structures, 2 runs (193 atoms): 2,808 to 4,683 s each on 8 vCPUs (AMD EPYC).", "a stretch of the search for the lowest path, which is many r²SCAN relaxations and elastic bands, in our DFT code (193 atoms): 190 s on one H100.", "r²SCAN single points at the full cutoff, on the fine mesh with a search for lower electronic states, and on the coarse mesh, in our DFT code, 3 runs (193 atoms): 62 to 69 s each on one H100.", "single points in PBEsol, RPBE, optB86b-vdW, in our DFT code (193 atoms): 29 s on one H100."]}